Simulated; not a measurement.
{"formula": "Ta2Ru5B2P", "space_group": "P4/mbm", "property": "Bader charges", "method": {"name": "r²SCAN, with Bader's analysis of the density", "program": "our DFT code", "known_error": "In our tests on over 100 crystals, our DFT code's and VASP's mean charges of an element differed by 0.01 e in the median, and by about 0.3 e at most, in perchlorates, where our DFT code's match a calculation with all the electrons."}, "notes": ["Sites are numbered by element in the order of the structure's list, and are given only where an element's atoms differ by 0.05 e or more.", "A Bader charge is not an oxidation state: in a salt it's usually smaller, and in an alloy it also counts how the atoms share the space.", "Our own script averages the atoms' charges, and gives any maximum of the density on a bond between two like atoms of a non-metal or metalloid to those atoms.", "Electrons between the atoms, as in an electride, count as an atom's unless the density has a maximum there.", "The values leave out spin–orbit coupling."], "values": {"mean_charges_e": {"Ta": 1.42, "Ru": -0.38, "B": -0.32, "P": -0.28}, "charges_of_unlike_sites_e": {"Ru1": -0.49, "Ru2": -0.36}, "mean_basin_volumes_Å3": {"Ta": 12.6, "Ru": 14.3, "B": 7.2, "P": 12.4}}, "structure": {"cell": {"a": 9.199, "c": 2.923}, "sites": [["Ta", "4g", 0.176, 0.676, 0], ["Ru", "2c", 0, 0.5, 0.5], ["Ru", "8j", 0.0668, 0.2083, 0.5], ["B", "4g", 0.3751, 0.8751, 0], ["P", "2a", 0, 0, 0]], "relaxed_in": "r²SCAN", "starting_structure": "a guess, made by putting other elements into another crystal's structure, and relaxing or resizing it with learned potentials"}, "ground_state": {"method": "r²SCAN", "program": "our DFT code", "energy_above_hull_meV_per_atom": 0, "magnetic_order": "none"}, "run_times": {"this_property": ["Our DFT code, r²SCAN single point with Bader charges (20 atoms, 352 k-points): 25 s on 16 vCPUs (AMD EPYC)."]}}